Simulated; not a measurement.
{"series": "Selective deposition: each precursor on a layer of Si(nPr)(OMe)₃ [trimethoxy(propyl)silane] on hydroxylated monoclinic ZrO₂(-111), with 4.5 bridging OH per nm²", "what_changes": "the precursor", "about": "These values are gathered from the members' own records, and the series may have further members that aren't given here. A pair of members is compared in the methods that have both. The methods disagree on it if two put it in opposite orders, each by more than any stated margin, and it's otherwise too close to tell if one is within that margin. Signs are counted likewise. A percentage is null where the mean size is within the margin. Agreement between methods doesn't show that they're right.", "quantities": [{"quantity": "the whole precursor's adsorption energy on the full layer, in eV", "methods_and_checks": ["Plane-wave PAW DFT on slabs in the DFT code. Learned potentials proposed the structures, r²SCAN+rVV10 converged them, and any other method is a single point on those. Energies have no zero-point terms. Each member has the fastest of its searched reactions, by transition-state theory at 250 °C and 10 Pa, so the sort can change along the series. A product can fall back until its by-product leaves, or until a further step uses it up, which is assumed to take a second. An H atom that splits off an arriving molecule on a metal is assumed not to return. The layer is one packing in a small periodic cell, on an ideal slab, and a missing molecule repeats in every cell. A real layer has a range of gaps, and boundaries and dirt, and can spread aside to make room. A co-reactant can also change it, as by hydrolysing a silane's remaining ligands. So these numbers don't say whether a real film grows. No barrier in a layer has been checked against a measurement. Forty cases on layers were searched again, from another seed and with twice the effort. In r²SCAN+rVV10, 76 bound states moved by 0.06 eV on average (5% of the binding), and three were lower by 0.2 to 0.9 eV. 126 reactions' tops moved by 0.15 eV (13% of their mean distance from the gas's level): 12 were lower by 0.2 to 1.3 eV, and 14 higher by 0.2 to 1.0. So the fastest rate at 250 °C moved over a hundredfold on 17 of 75 faces. Both searches share their potentials and their rules for sites, and can miss the same path. These are calculated steps on ideal slabs, and no forecast of whether or where a film grows, even where the methods agree. A rule that we built on such steps called 22 of 50 published cases of selective deposition rightly (44%), where always saying “no selectivity” gets 25."], "members": [{"member": "Hf(NMe₂)₄ [tetrakis(dimethylamido)hafnium]", "r²SCAN+rVV10": -0.67, "rev-vdW-DF2": -0.53, "optB88-vdW": -0.8, "HSE06-D3(BJ)": -0.76, "ωB97M-V": -0.74}, {"member": "HfCl₄ [hafnium tetrachloride]", "r²SCAN+rVV10": -0.42, "rev-vdW-DF2": -0.32, "optB88-vdW": -0.45, "HSE06-D3(BJ)": -0.56, "ωB97M-V": -0.45}, {"member": "MoO₂Cl₂ [dichlorodioxomolybdenum]", "r²SCAN+rVV10": -0.37, "rev-vdW-DF2": -0.19, "optB88-vdW": -0.38, "HSE06-D3(BJ)": -0.5, "ωB97M-V": -0.42}, {"member": "Ru(EtCp)₂ [bis(ethylcyclopentadienyl)ruthenium]", "r²SCAN+rVV10": -0.69, "rev-vdW-DF2": -0.57, "optB88-vdW": -0.82, "HSE06-D3(BJ)": -0.78, "ωB97M-V": -0.77}, {"member": "Ru(tmm)(CO)₃ [tricarbonyl(trimethylenemethane)ruthenium]", "r²SCAN+rVV10": -0.52, "rev-vdW-DF2": -0.39, "optB88-vdW": -0.58, "HSE06-D3(BJ)": -0.58, "ωB97M-V": -0.56}]}, {"quantity": "the energy of the fastest reaction's top on the full layer, from the reactants, in eV", "methods_and_checks": ["Plane-wave PAW DFT on slabs in the DFT code. Learned potentials proposed the structures, r²SCAN+rVV10 converged them, and any other method is a single point on those. Energies have no zero-point terms. Each member has the fastest of its searched reactions, by transition-state theory at 250 °C and 10 Pa, so the sort can change along the series. A product can fall back until its by-product leaves, or until a further step uses it up, which is assumed to take a second. An H atom that splits off an arriving molecule on a metal is assumed not to return. The layer is one packing in a small periodic cell, on an ideal slab, and a missing molecule repeats in every cell. A real layer has a range of gaps, and boundaries and dirt, and can spread aside to make room. A co-reactant can also change it, as by hydrolysing a silane's remaining ligands. So these numbers don't say whether a real film grows. No barrier in a layer has been checked against a measurement. Forty cases on layers were searched again, from another seed and with twice the effort. In r²SCAN+rVV10, 76 bound states moved by 0.06 eV on average (5% of the binding), and three were lower by 0.2 to 0.9 eV. 126 reactions' tops moved by 0.15 eV (13% of their mean distance from the gas's level): 12 were lower by 0.2 to 1.3 eV, and 14 higher by 0.2 to 1.0. So the fastest rate at 250 °C moved over a hundredfold on 17 of 75 faces. Both searches share their potentials and their rules for sites, and can miss the same path. These are calculated steps on ideal slabs, and no forecast of whether or where a film grows, even where the methods agree. A rule that we built on such steps called 22 of 50 published cases of selective deposition rightly (44%), where always saying “no selectivity” gets 25."], "members": [{"member": "Hf(NMe₂)₄ [tetrakis(dimethylamido)hafnium]", "note": "O–H* + Hf(NMe₂)₄ → O–Hf(NMe₂)₃* + HNMe₂. Its top is a constrained structure, and no saddle. Somewhere on its path other bonds changed too, or an inhibitor was pushed up.", "rev-vdW-DF2": 3.45, "optB88-vdW": 3.1, "HSE06-D3(BJ)": 3.12, "ωB97M-V": 2.96}, {"member": "HfCl₄ [hafnium tetrachloride]", "note": "O–H* + HfCl₄ → O–HfCl₃* + HCl. Somewhere on its path other bonds changed too, or an inhibitor was pushed up.", "r²SCAN+rVV10": 0.65, "rev-vdW-DF2": 1.04, "optB88-vdW": 0.7, "HSE06-D3(BJ)": 0.65, "ωB97M-V": 0.33}, {"member": "MoO₂Cl₂ [dichlorodioxomolybdenum]", "note": "O–H* + MoO₂Cl₂ → O–MoO₂Cl* + HCl. It rises to its products. Somewhere on its path other bonds changed too, or an inhibitor was pushed up."}, {"member": "Ru(EtCp)₂ [bis(ethylcyclopentadienyl)ruthenium]", "note": "O–H* + Ru(EtCp)₂ → O–Ru(EtCp)* + EtCpH. Its top is a constrained structure, and no saddle. Somewhere on its path other bonds changed too, or an inhibitor was pushed up.", "r²SCAN+rVV10": 3.97, "rev-vdW-DF2": 4.29, "optB88-vdW": 3.89, "HSE06-D3(BJ)": 4.05, "ωB97M-V": 3.89}, {"member": "Ru(tmm)(CO)₃ [tricarbonyl(trimethylenemethane)ruthenium]", "note": "O–H* + Ru(tmm)(CO)₃ → O–Ru(CO)₃(tmm·H)*. Its top is a constrained structure, and no saddle. Somewhere on its path other bonds changed too, or an inhibitor was pushed up.", "r²SCAN+rVV10": 3.12, "rev-vdW-DF2": 3.38, "optB88-vdW": 3.06, "HSE06-D3(BJ)": 3.22, "ωB97M-V": 3.21}]}, {"quantity": "the whole precursor's adsorption energy on the layer with one molecule missing, in eV", "methods_and_checks": ["Plane-wave PAW DFT on slabs in the DFT code. Learned potentials proposed the structures, r²SCAN+rVV10 converged them, and any other method is a single point on those. Energies have no zero-point terms. Each member has the fastest of its searched reactions, by transition-state theory at 250 °C and 10 Pa, so the sort can change along the series. A product can fall back until its by-product leaves, or until a further step uses it up, which is assumed to take a second. An H atom that splits off an arriving molecule on a metal is assumed not to return. The layer is one packing in a small periodic cell, on an ideal slab, and a missing molecule repeats in every cell. A real layer has a range of gaps, and boundaries and dirt, and can spread aside to make room. A co-reactant can also change it, as by hydrolysing a silane's remaining ligands. So these numbers don't say whether a real film grows. No barrier in a layer has been checked against a measurement. Forty cases on layers were searched again, from another seed and with twice the effort. In r²SCAN+rVV10, 76 bound states moved by 0.06 eV on average (5% of the binding), and three were lower by 0.2 to 0.9 eV. 126 reactions' tops moved by 0.15 eV (13% of their mean distance from the gas's level): 12 were lower by 0.2 to 1.3 eV, and 14 higher by 0.2 to 1.0. So the fastest rate at 250 °C moved over a hundredfold on 17 of 75 faces. Both searches share their potentials and their rules for sites, and can miss the same path. These are calculated steps on ideal slabs, and no forecast of whether or where a film grows, even where the methods agree. A rule that we built on such steps called 22 of 50 published cases of selective deposition rightly (44%), where always saying “no selectivity” gets 25."], "members": [{"member": "Hf(NMe₂)₄ [tetrakis(dimethylamido)hafnium]", "r²SCAN+rVV10": -2.36, "rev-vdW-DF2": -1.63, "optB88-vdW": -2.18, "HSE06-D3(BJ)": -2.45, "ωB97M-V": -2.82}, {"member": "HfCl₄ [hafnium tetrachloride]", "r²SCAN+rVV10": -3.21, "rev-vdW-DF2": -2.72, "optB88-vdW": -3.04, "HSE06-D3(BJ)": -3.56, "ωB97M-V": -3.52}, {"member": "MoO₂Cl₂ [dichlorodioxomolybdenum]", "r²SCAN+rVV10": -2.51, "rev-vdW-DF2": -2.08, "optB88-vdW": -2.33, "HSE06-D3(BJ)": -2.69, "ωB97M-V": -2.65}, {"member": "Ru(EtCp)₂ [bis(ethylcyclopentadienyl)ruthenium]", "r²SCAN+rVV10": -1.19, "rev-vdW-DF2": -1.02, "optB88-vdW": -1.45, "HSE06-D3(BJ)": -1.37, "ωB97M-V": -1.39}, {"member": "Ru(tmm)(CO)₃ [tricarbonyl(trimethylenemethane)ruthenium]", "r²SCAN+rVV10": -1.11, "rev-vdW-DF2": -0.87, "optB88-vdW": -1.23, "HSE06-D3(BJ)": -1.17, "ωB97M-V": -1.2}]}, {"quantity": "the energy of the fastest reaction's top on the layer with one molecule missing, from the reactants, in eV", "methods_and_checks": ["Plane-wave PAW DFT on slabs in the DFT code. Learned potentials proposed the structures, r²SCAN+rVV10 converged them, and any other method is a single point on those. Energies have no zero-point terms. Each member has the fastest of its searched reactions, by transition-state theory at 250 °C and 10 Pa, so the sort can change along the series. A product can fall back until its by-product leaves, or until a further step uses it up, which is assumed to take a second. An H atom that splits off an arriving molecule on a metal is assumed not to return. The layer is one packing in a small periodic cell, on an ideal slab, and a missing molecule repeats in every cell. A real layer has a range of gaps, and boundaries and dirt, and can spread aside to make room. A co-reactant can also change it, as by hydrolysing a silane's remaining ligands. So these numbers don't say whether a real film grows. No barrier in a layer has been checked against a measurement. Forty cases on layers were searched again, from another seed and with twice the effort. In r²SCAN+rVV10, 76 bound states moved by 0.06 eV on average (5% of the binding), and three were lower by 0.2 to 0.9 eV. 126 reactions' tops moved by 0.15 eV (13% of their mean distance from the gas's level): 12 were lower by 0.2 to 1.3 eV, and 14 higher by 0.2 to 1.0. So the fastest rate at 250 °C moved over a hundredfold on 17 of 75 faces. Both searches share their potentials and their rules for sites, and can miss the same path. These are calculated steps on ideal slabs, and no forecast of whether or where a film grows, even where the methods agree. A rule that we built on such steps called 22 of 50 published cases of selective deposition rightly (44%), where always saying “no selectivity” gets 25."], "members": [{"member": "Hf(NMe₂)₄ [tetrakis(dimethylamido)hafnium]", "note": "O–H* + Hf(NMe₂)₄ → O–Hf(NMe₂)₃* + HNMe₂.", "r²SCAN+rVV10": -2.11, "rev-vdW-DF2": -1.39, "optB88-vdW": -1.91, "HSE06-D3(BJ)": -2.19, "ωB97M-V": -2.47}, {"member": "HfCl₄ [hafnium tetrachloride]", "note": "O–H* + HfCl₄ → O–HfCl₃* + HCl. It rises to its products."}, {"member": "MoO₂Cl₂ [dichlorodioxomolybdenum]", "note": "O–H* + MoO₂Cl₂ → O–MoO₂Cl* + HCl.", "r²SCAN+rVV10": -2.0, "rev-vdW-DF2": -1.64, "optB88-vdW": -1.9, "HSE06-D3(BJ)": -2.1, "ωB97M-V": -1.92}, {"member": "Ru(EtCp)₂ [bis(ethylcyclopentadienyl)ruthenium]", "note": "O–H* + Ru(EtCp)₂ → O–Ru(EtCp)* + EtCpH. Somewhere on its path other bonds changed too, or an inhibitor was pushed up.", "r²SCAN+rVV10": 1.79, "rev-vdW-DF2": 2.02, "optB88-vdW": 1.5, "HSE06-D3(BJ)": 1.74, "ωB97M-V": 1.96}, {"member": "Ru(tmm)(CO)₃ [tricarbonyl(trimethylenemethane)ruthenium]", "note": "Ru(tmm)(CO)₃ → Ru(tmm)(CO)₂* + CO.", "r²SCAN+rVV10": 0.83, "rev-vdW-DF2": 1.01, "optB88-vdW": 0.57, "HSE06-D3(BJ)": 0.72, "ωB97M-V": 0.55}]}]}